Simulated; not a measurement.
{"material": "F-43m BAs(110) on P-3m1 BaMg₂Sb₂(0001)", "family": "junctions of semiconductors and insulators", "design": {"substrate": "BaMg2Sb2", "film": "BAs", "fit": 1}, "method": "One abrupt interface between two stoichiometric slabs in vacuum, at 0 K, with the film strained to the substrate. Indices are on the axes of each space group's standard setting. Each crystal was relaxed beforehand in r²SCAN+rVV10 in VASP. The learned potential PET-MAD ranked its faces and endings, and with D3 chose the arrangement, and but for magnetic metals and some other magnets set the film's thinning and inner displacements and each slab's far face, which DFT holds as they are. r²SCAN+rVV10 in our DFT code (PAW, 480 eV, dipole correction) relaxed up to 6 Å on each side of the interface, and the same atoms of each slab alone, for up to three pairs of endings. The values are those of the pair with the highest work of separation less the cost of its two cuts, which is the potential's less what the bare slabs gain in DFT. Band edges are those of the unstrained bulk crystals in HSE06, plus any spin–orbit shift from r²SCAN in VASP, lined up by the atoms' potentials in each slab's middle, and followed to the interface along any field there.", "check_against_measurements": {"summary": "The valence offsets were compared with published measurements on 103 pairs, whatever face was measured, and the conduction offsets on 40, many of them derived from measured gaps. They were 0.91 and 0.93 eV off (root mean square). Half of the valence offsets were within 0.38 eV, but 19 missed by over 1 eV, and the worst by 3.9 eV. Sorted afterwards, those with a face that is said to be made neutral by a partly filled plane, or with a warning of a field, did no better than predicting no change, and those with a gap of over 6 eV were about 1.2 eV off. The work and the dipole are unchecked. About a fifth of the library was added after this comparison: most of its magnets, ordered alloys and semimetals, every crystal of over 24 atoms, and those with Pr, Nd or a noble gas.", "properties": {"valence offset": {"bar": "missed, with a mean error in a change of 0.92 eV, against a bar of 0.35 and 1.76 for predicting no change", "least_change_taken_as_resolved": "0.95 eV"}, "conduction offset": {"bar": "missed, with a mean error in a change of 0.70 eV, against a bar of 0.35 and 1.42 for predicting no change", "least_change_taken_as_resolved": "0.95 eV"}}}, "known_limit": "Our DFT code often warns that a k-mesh, which is shifted off Γ, lacks the crystal's symmetry. For 107 bulk crystals with that warning, the HSE06 gaps were within 0.1 eV of VASP's. Its effect on the slabs is untested.", "warnings": ["Nothing tests how far the two crystals would react in time, or whether this interface could be grown. Other faces, endings or oxygen contents can give very different values."], "substrate": {"formula": "BaMg2Sb2", "space_group": "P-3m1", "lattice_lengths_A": [4.776, 4.776, 8.149], "face": "(0001)", "cells_in_the_ending": 1, "outer_planes_before_relaxing": "Mg, Sb at 0.9 Å", "on_the_relaxed_bare_face": "each element's outermost atom lies at a depth of 0.0 Å for Mg, 0.5 Å for Sb and 2.8 Å for Ba", "hse06_gap_eV": 1.17, "r2scan_rvv10_gap_without_spin_orbit_coupling_eV": 1.16, "spin_orbit_coupling_included": true, "bare_ionisation_energy_eV": 4.18, "bare_electron_affinity_eV": 3.01}, "film": {"formula": "BAs", "space_group": "F-43m", "lattice_lengths_A": [4.78, 4.78, 4.78], "face": "(110)", "cells_in_the_ending": 1, "outer_planes_before_relaxing": "BAs, BAs at 1.7 Å", "on_the_relaxed_bare_face": "each element's outermost atom lies at a depth of 0.0 Å for As and 0.5 Å for B", "note": "The lattice lengths are the unstrained crystal's, and the bare levels the strained film's.", "hse06_gap_eV": 1.75, "r2scan_rvv10_gap_without_spin_orbit_coupling_eV": 1.34, "spin_orbit_coupling_included": true, "bare_ionisation_energy_eV": 5.37, "bare_electron_affinity_eV": 3.61}, "fit": "5 cells of BAs(110) on 4 of BaMg₂Sb₂(0001), with [001] along [11-20], in 79.0 Å² and 200 atoms; the film is strained by −0.1% and −2.1% in the plane and +0.3% along its normal", "values": {"valence_offset_eV": 0.23, "conduction_offset_eV": 0.82, "work_of_separation_J_per_m2": 0.48, "shortest_distance_across_A": 2.24, "interface_dipole_eV": 1.42, "alignment": "staggered (type II), with the lower conduction edge in BaMg₂Sb₂ and the higher valence edge in BAs"}, "standard_errors": {}, "definitions": {"valence_offset_eV": "The film's valence edge less the substrate's.", "conduction_offset_eV": "The film's conduction edge less the substrate's.", "work_of_separation_J_per_m2": "The energy to part the interface into two relaxed slabs, with the film still strained.", "shortest_distance_across_A": "The shortest distance between an atom of the substrate and one of the film.", "interface_dipole_eV": "How far joining raises the film's levels against the substrate's, from where a common vacuum level puts them."}, "search": ["the learned potential PET-MAD, with D3's dispersion, relaxed 32 placings, and has a work of separation of 0.63 J/m² for this one", "BaMg₂Sb₂ ends, before relaxing and in one cell of its face, in Mg, Sb at 0.9 Å", "BAs ends, before relaxing and in one cell of its face, in BAs, BAs at 1.7 Å"], "other_endings": [], "bonding": "shortest distance across 2.24 Å (B–Mg, the film's atom first); contacts within 1.17 times their covalent radii and 0.7 Å of both atoms' shortest: B–Mg 1.3 per nm² at 2.24 Å, As–Mg 5.1 per nm² at 2.51–2.99 Å, B–Sb 1.3 per nm² at 2.57 Å, As–Sb 1.3 per nm² at 2.73 Å", "structure": {"cell_A": [[4.776, 0.0, 0.0], [0.0, 16.544, 0.0], [0.0, 0.0, 60.48]], "symbols": "Mg Sb Ba Sb Mg Mg Sb Ba Sb Mg Mg Sb Ba Sb Mg Mg Sb Ba Sb Mg Mg Sb Ba Sb Mg Mg Sb Ba Sb Mg Mg Sb Ba Sb Mg Mg Sb Ba Sb Mg Mg Sb Ba Sb Mg Mg Sb Ba Sb Mg Mg Sb Ba Sb Mg Mg Sb Ba Sb Mg B As B As B As B As B As B As B As B As B As B As B As B As B As B As B As B As B As B As B As B As B As B As B As B As B As B As B As B As B As B As B As B As B As B As B As B As B As B As B As B As B As B As B As B As B As B As B As B As B As B As B As B As B As B As B As B As B As B As B As B As B As B As B As B As B As B As B As B As B As B As", "substrate_atoms": 60, "positions_from_the_learned_potential_A": [[2.38, 1.38, 7.09], [4.77, 2.76, 7.62], [0.0, 0.0, 9.92], [2.39, 1.38, 12.11], [0.0, 2.76, 12.98], [2.39, 1.38, 15.0], [0.0, 2.76, 15.88], [0.0, 0.0, 18.07], [2.39, 1.38, 20.25], [0.0, 2.76, 21.13], [2.39, 1.38, 23.15], [0.0, 2.76, 24.03], [0.04, 0.03, 26.35], [2.3, 1.66, 28.71], [4.62, 3.11, 28.84], [4.77, 5.52, 7.09], [2.39, 6.89, 7.62], [2.39, 4.14, 9.92], [0.0, 5.51, 12.11], [2.39, 6.89, 12.98], [0.0, 5.51, 15.0], [2.39, 6.89, 15.88], [2.39, 4.14, 18.07], [0.0, 5.51, 20.25], [2.39, 6.89, 21.13], [0.0, 5.51, 23.15], [2.39, 6.89, 24.03], [2.44, 4.13, 26.06], [0.15, 5.57, 27.8], [2.71, 6.37, 29.3], [2.38, 9.65, 7.09], [4.77, 11.03, 7.62], [0.0, 8.28, 9.92], [2.39, 9.65, 12.11], [0.0, 11.03, 12.98], [2.39, 9.65, 15.0], [0.0, 11.03, 15.88], [0.0, 8.27, 18.07], [2.39, 9.65, 20.25], [0.0, 11.03, 21.13], [2.39, 9.65, 23.15], [0.0, 11.03, 24.03], [4.72, 8.29, 26.14], [2.2, 9.19, 28.74], [4.48, 10.75, 28.94], [4.77, 13.79, 7.09], [2.39, 15.17, 7.62], [2.39, 12.41, 9.92], [0.0, 13.79, 12.11], [2.39, 15.17, 12.98], [0.0, 13.79, 15.0], [2.39, 15.17, 15.88], [2.39, 12.41, 18.07], [0.0, 13.79, 20.25], [2.39, 15.17, 21.13], [0.0, 13.79, 23.15], [2.39, 15.17, 24.03], [2.31, 12.39, 26.29], [4.69, 13.58, 28.6], [3.18, 15.75, 29.68], [3.84, 3.63, 52.85], [2.83, 1.98, 53.39], [1.74, 1.98, 51.55], [0.55, 3.63, 51.53], [4.12, 3.63, 49.82], [2.92, 1.98, 49.84], [1.74, 1.98, 48.15], [0.54, 3.63, 48.15], [4.13, 3.63, 46.45], [2.92, 1.98, 46.45], [1.74, 1.98, 44.76], [0.54, 3.63, 44.76], [4.13, 3.63, 43.06], [2.92, 1.98, 43.06], [1.74, 1.98, 41.37], [0.54, 3.63, 41.37], [4.13, 3.63, 39.67], [2.92, 1.98, 39.67], [1.74, 1.98, 37.98], [0.54, 3.63, 37.98], [4.13, 3.63, 36.29], [2.92, 1.98, 36.28], [1.74, 1.98, 34.57], [0.53, 3.63, 34.59], [4.11, 3.61, 32.9], [2.92, 1.95, 32.82], [1.65, 1.92, 31.15], [0.53, 3.65, 31.21], [3.84, 6.94, 52.85], [2.83, 5.28, 53.39], [1.74, 5.29, 51.55], [0.55, 6.94, 51.53], [4.12, 6.94, 49.82], [2.92, 5.29, 49.84], [1.74, 5.29, 48.15], [0.54, 6.94, 48.15], [4.13, 6.94, 46.45], [2.92, 5.29, 46.45], [1.74, 5.29, 44.76], [0.54, 6.94, 44.76], [4.13, 6.94, 43.06], [2.92, 5.29, 43.06], [1.74, 5.29, 41.37], [0.54, 6.94, 41.37], [4.13, 6.94, 39.67], [2.92, 5.29, 39.67], [1.74, 5.29, 37.98], [0.54, 6.94, 37.98], [4.13, 6.94, 36.29], [2.92, 5.29, 36.28], [1.74, 5.28, 34.6], [0.53, 6.94, 34.59], [4.13, 6.96, 32.91], [2.94, 5.3, 32.89], [1.57, 5.34, 31.42], [0.4, 6.96, 31.09], [3.84, 10.25, 52.85], [2.83, 8.59, 53.39], [1.74, 8.59, 51.55], [0.55, 10.25, 51.53], [4.12, 10.25, 49.82], [2.92, 8.6, 49.84], [1.74, 8.6, 48.15], [0.54, 10.25, 48.15], [4.13, 10.25, 46.45], [2.92, 8.6, 46.45], [1.74, 8.6, 44.76], [0.54, 10.25, 44.76], [4.13, 10.25, 43.06], [2.92, 8.6, 43.06], [1.74, 8.6, 41.37], [0.54, 10.25, 41.37], [4.13, 10.25, 39.67], [2.92, 8.6, 39.67], [1.74, 8.6, 37.98], [0.54, 10.25, 37.98], [4.13, 10.25, 36.29], [2.92, 8.6, 36.28], [1.74, 8.59, 34.57], [0.53, 10.24, 34.62], [4.09, 10.23, 32.98], [2.9, 8.59, 32.83], [1.66, 8.64, 31.13], [0.46, 10.28, 31.29], [3.84, 13.56, 52.85], [2.83, 11.9, 53.39], [1.74, 11.9, 51.55], [0.55, 13.56, 51.53], [4.12, 13.56, 49.82], [2.92, 11.91, 49.84], [1.74, 11.9, 48.15], [0.54, 13.56, 48.15], [4.13, 13.56, 46.45], [2.92, 11.9, 46.45], [1.74, 11.9, 44.76], [0.54, 13.56, 44.76], [4.13, 13.56, 43.06], [2.92, 11.9, 43.06], [1.74, 11.9, 41.37], [0.54, 13.56, 41.37], [4.13, 13.56, 39.67], [2.92, 11.9, 39.67], [1.74, 11.9, 37.98], [0.54, 13.56, 37.98], [4.13, 13.56, 36.29], [2.92, 11.9, 36.28], [1.73, 11.91, 34.62], [0.54, 13.57, 34.6], [4.12, 13.57, 32.9], [2.97, 11.91, 32.95], [1.55, 11.88, 31.59], [0.65, 13.6, 31.2], [3.84, 0.32, 52.85], [2.83, 15.21, 53.39], [1.74, 15.21, 51.55], [0.55, 0.32, 51.53], [4.12, 0.32, 49.82], [2.92, 15.22, 49.84], [1.74, 15.21, 48.15], [0.54, 0.32, 48.15], [4.13, 0.32, 46.45], [2.92, 15.21, 46.45], [1.74, 15.21, 44.76], [0.54, 0.32, 44.76], [4.13, 0.32, 43.06], [2.92, 15.21, 43.06], [1.74, 15.21, 41.37], [0.54, 0.32, 41.37], [4.13, 0.32, 39.67], [2.92, 15.21, 39.67], [1.74, 15.21, 37.98], [0.54, 0.32, 37.98], [4.13, 0.32, 36.29], [2.92, 15.21, 36.28], [1.74, 15.22, 34.63], [0.54, 0.33, 34.6], [4.13, 0.32, 32.94], [2.93, 15.23, 32.95], [1.72, 15.27, 31.36], [0.44, 0.26, 31.19]], "relaxed_positions_A": [[2.38, 1.38, 7.09], [4.77, 2.76, 7.62], [0.0, 0.0, 9.92], [2.39, 1.38, 12.11], [0.0, 2.76, 12.98], [2.39, 1.38, 15.0], [0.0, 2.76, 15.88], [0.0, 0.0, 18.07], [2.39, 1.38, 20.25], [0.0, 2.76, 21.13], [2.39, 1.38, 23.15], [0.0, 2.76, 24.03], [0.04, 0.04, 26.34], [2.29, 1.65, 28.67], [4.63, 3.09, 28.84], [4.77, 5.52, 7.09], [2.39, 6.89, 7.62], [2.39, 4.14, 9.92], [0.0, 5.51, 12.11], [2.39, 6.89, 12.98], [0.0, 5.51, 15.0], [2.39, 6.89, 15.88], [2.39, 4.14, 18.07], [0.0, 5.51, 20.25], [2.39, 6.89, 21.13], [0.0, 5.51, 23.15], [2.39, 6.89, 24.03], [2.5, 4.14, 26.06], [0.27, 5.58, 27.85], [2.83, 6.49, 29.27], [2.38, 9.65, 7.09], [4.77, 11.03, 7.62], [0.0, 8.28, 9.92], [2.39, 9.65, 12.11], [0.0, 11.03, 12.98], [2.39, 9.65, 15.0], [0.0, 11.03, 15.88], [0.0, 8.27, 18.07], [2.39, 9.65, 20.25], [0.0, 11.03, 21.13], [2.39, 9.65, 23.15], [0.0, 11.03, 24.03], [4.73, 8.27, 26.12], [2.17, 9.22, 28.7], [4.43, 10.79, 28.96], [4.77, 13.79, 7.09], [2.39, 15.17, 7.62], [2.39, 12.41, 9.92], [0.0, 13.79, 12.11], [2.39, 15.17, 12.98], [0.0, 13.79, 15.0], [2.39, 15.17, 15.88], [2.39, 12.41, 18.07], [0.0, 13.79, 20.25], [2.39, 15.17, 21.13], [0.0, 13.79, 23.15], [2.39, 15.17, 24.03], [2.3, 12.38, 26.28], [4.65, 13.58, 28.58], [3.19, 15.76, 29.7], [3.82, 3.64, 52.89], [2.81, 1.98, 53.43], [1.71, 1.98, 51.59], [0.53, 3.64, 51.57], [4.1, 3.64, 49.86], [2.89, 1.99, 49.88], [1.72, 1.99, 48.19], [0.51, 3.64, 48.19], [4.1, 3.64, 46.49], [2.9, 1.99, 46.49], [1.72, 1.99, 44.8], [0.51, 3.64, 44.8], [4.1, 3.64, 43.1], [2.9, 1.99, 43.1], [1.72, 1.99, 41.41], [0.51, 3.64, 41.41], [4.1, 3.64, 39.71], [2.9, 1.99, 39.71], [1.72, 1.99, 38.02], [0.51, 3.64, 38.02], [4.1, 3.64, 36.32], [2.9, 1.99, 36.32], [1.71, 1.99, 34.6], [0.49, 3.63, 34.62], [4.07, 3.62, 32.94], [2.89, 1.95, 32.86], [1.62, 1.93, 31.18], [0.47, 3.64, 31.22], [3.82, 6.95, 52.89], [2.81, 5.29, 53.43], [1.71, 5.29, 51.59], [0.53, 6.95, 51.57], [4.1, 6.95, 49.86], [2.89, 5.3, 49.88], [1.72, 5.29, 48.19], [0.51, 6.95, 48.19], [4.1, 6.95, 46.49], [2.9, 5.3, 46.49], [1.72, 5.29, 44.8], [0.51, 6.95, 44.8], [4.1, 6.95, 43.1], [2.9, 5.3, 43.1], [1.72, 5.29, 41.41], [0.51, 6.95, 41.41], [4.1, 6.95, 39.71], [2.9, 5.3, 39.71], [1.72, 5.29, 38.02], [0.51, 6.95, 38.02], [4.1, 6.95, 36.32], [2.9, 5.3, 36.32], [1.69, 5.29, 34.64], [0.5, 6.96, 34.63], [4.09, 6.97, 32.97], [2.91, 5.31, 32.92], [1.47, 5.34, 31.5], [0.34, 6.98, 31.13], [3.82, 10.26, 52.89], [2.81, 8.6, 53.43], [1.71, 8.6, 51.59], [0.53, 10.26, 51.57], [4.1, 10.26, 49.86], [2.89, 8.61, 49.88], [1.72, 8.6, 48.19], [0.51, 10.26, 48.19], [4.1, 10.26, 46.49], [2.9, 8.6, 46.49], [1.72, 8.6, 44.8], [0.51, 10.26, 44.8], [4.1, 10.26, 43.1], [2.9, 8.6, 43.1], [1.72, 8.6, 41.41], [0.51, 10.26, 41.41], [4.1, 10.26, 39.71], [2.9, 8.6, 39.71], [1.72, 8.6, 38.02], [0.51, 10.26, 38.02], [4.1, 10.26, 36.32], [2.9, 8.6, 36.32], [1.71, 8.6, 34.61], [0.51, 10.25, 34.65], [4.06, 10.24, 33.0], [2.86, 8.6, 32.86], [1.61, 8.65, 31.15], [0.43, 10.29, 31.29], [3.82, 13.57, 52.89], [2.81, 11.91, 53.43], [1.71, 11.91, 51.59], [0.53, 13.57, 51.57], [4.1, 13.57, 49.86], [2.89, 11.91, 49.88], [1.72, 11.91, 48.19], [0.51, 13.57, 48.19], [4.1, 13.57, 46.49], [2.9, 11.91, 46.49], [1.72, 11.91, 44.8], [0.51, 13.57, 44.8], [4.1, 13.57, 43.1], [2.9, 11.91, 43.1], [1.72, 11.91, 41.41], [0.51, 13.57, 41.41], [4.1, 13.57, 39.71], [2.9, 11.91, 39.71], [1.72, 11.91, 38.02], [0.51, 13.57, 38.02], [4.1, 13.57, 36.32], [2.9, 11.91, 36.32], [1.69, 11.92, 34.66], [0.52, 13.58, 34.62], [4.11, 13.58, 32.92], [2.94, 11.92, 32.99], [1.52, 11.9, 31.61], [0.66, 13.63, 31.2], [3.82, 0.33, 52.89], [2.81, 15.22, 53.43], [1.71, 15.22, 51.59], [0.53, 0.33, 51.57], [4.1, 0.33, 49.86], [2.89, 15.22, 49.88], [1.72, 15.22, 48.19], [0.51, 0.33, 48.19], [4.1, 0.33, 46.49], [2.9, 15.22, 46.49], [1.72, 15.22, 44.8], [0.51, 0.33, 44.8], [4.1, 0.33, 43.1], [2.9, 15.22, 43.1], [1.72, 15.22, 41.41], [0.51, 0.33, 41.41], [4.1, 0.33, 39.71], [2.9, 15.22, 39.71], [1.72, 15.22, 38.02], [0.51, 0.33, 38.02], [4.1, 0.33, 36.32], [2.9, 15.22, 36.32], [1.72, 15.22, 34.66], [0.51, 0.34, 34.64], [4.11, 0.33, 32.97], [2.9, 15.23, 32.97], [1.74, 15.28, 31.34], [0.43, 0.27, 31.22]], "largest_force_eV_per_A": 0.041}, "run_times": ["structure search with the learned potential PET-MAD and D3 (200 atoms): 353 s on 16 vCPUs (AMD EPYC).", "r²SCAN+rVV10 potentials and edges of a bulk crystal in our DFT code, 2 runs (2 to 5 atoms): 4 to 6 s each on 16 vCPUs (AMD EPYC).", "HSE06 band edges of a bulk crystal in our DFT code, 2 runs (2 to 5 atoms): 8 s each on 16 vCPUs (AMD EPYC, Intel Xeon).", "r²SCAN+rVV10 relaxation of a slab in our DFT code, 3 runs (60 to 200 atoms): 53 to 2,128 s each on 16 vCPUs (Intel Xeon).", "r²SCAN+rVV10 single point of a slab in our DFT code, 3 runs (60 to 200 atoms): 74 to 497 s each on 16 vCPUs (Intel Xeon)."]}